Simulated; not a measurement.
{"material": "P6₃/mmc V₂AlC(0001) on I4/mmm CsAuCl₃(112)", "family": "metals on semiconductors and insulators", "design": {"substrate": "CsAuCl3", "film": "V2AlC", "fit": 1}, "method": "One abrupt interface between two stoichiometric slabs in vacuum, at 0 K, with the film strained to the substrate. Indices are on the axes of each space group's standard setting. Each crystal was relaxed beforehand in r²SCAN+rVV10 in VASP. The learned potential PET-MAD ranked its faces and endings, and with D3 chose the arrangement, and but for magnetic metals and some other magnets set the film's thinning and inner displacements and each slab's far face, which DFT holds as they are. r²SCAN+rVV10 in our DFT code (PAW, 480 eV, dipole correction) relaxed up to 6 Å on each side of the interface, and the same atoms of each slab alone, for up to three pairs of endings. The values are those of the pair with the highest work of separation less the cost of its two cuts, which is the potential's less what the bare slabs gain in DFT. Band edges are those of the unstrained bulk crystals in HSE06, plus any spin–orbit shift from r²SCAN in VASP, lined up by the atoms' potentials in each slab's middle, and followed to the interface along any field there.", "check_against_measurements": {"summary": "The barriers were compared with published measurements on 249 pairs, whatever face was measured and with a pair's two barriers related by its measured gap, and were 0.45 eV off for electrons and 0.53 for holes (root mean square), with the largest misses on wide gaps. Their differences between two substrates under one metal beat predicting none, though for electrons only narrowly without the gaps of over 5 eV, but those between two metals on one substrate didn't: they were 0.44 eV off against 0.38, though 70% of those measured at 0.2 eV or more had the right sign. The works were compared with those of 62 pairs, mostly from liquid drops on ceramics or glass and then raised by 28% (the median by which the solid metals' calculated surface energies exceed their liquids' measured surface tensions), and were 0.76 J/m² too high on average, most of all on nitrides, SiC and diamond, and their differences were worse than predicting none (1.04 against 0.54 J/m²). The dipole is unchecked. Where two metals' barriers were calculated to differ by 0.65 eV or more, the measured difference was typically a third of that, so a ranking of metals is the calculation's, and may not hold in real contacts. The 25 electron barriers that were calculated at 0.6 eV or less, with 1.5 eV or more for holes, were 0.5 eV too low on average. About a fifth of the library was added after this comparison: most of its magnets, ordered alloys and semimetals, every crystal of over 24 atoms, and those with Pr, Nd or a noble gas. Eleven electron barriers with those metals, seven of them Cr's, were then 0.77 eV off, or 0.43 without Cr on BN, which was 2.2 eV too low. Three more were stopped unfinished.", "properties": {"electron barrier": {"bar": "missed, with an error in a change of substrate of 0.63 eV, against a bar of 0.40 and 1.31 for predicting no change", "least_change_taken_as_resolved": "0.65 eV"}, "hole barrier": {"bar": "missed, with an error in a change of substrate of 0.80 eV, against a bar of 0.40 and 1.71 for predicting no change", "least_change_taken_as_resolved": "0.8 eV"}}, "failed": {"a barrier's change between two metals on one substrate": "an error of 0.44 eV, against a bar of 0.40 and 0.38 for predicting no change", "work of separation": "an error in a change of 1.04 J/m², against a bar of 0.45 and 0.54 for predicting no change"}}, "known_limit": "Against measurements of liquid metals on crystals with a gap, this method's works of separation did worse than predicting no change. They are those of ideal, clean faces, and can be many times the measured ones, above all on diamond, SiC and nitrides. Our DFT code often warns that a k-mesh, which is shifted off Γ, lacks the crystal's symmetry. For 107 bulk crystals with that warning, the HSE06 gaps were within 0.1 eV of VASP's. Its effect on the slabs is untested.", "warnings": ["Nothing tests how far the two crystals would react in time, or whether this interface could be grown. Other faces, endings or oxygen contents can give very different values."], "caution": "Some of these results are doubtful; see the notes after them.", "substrate": {"formula": "CsAuCl3", "space_group": "I4/mmm", "lattice_lengths_A": [7.327, 7.327, 10.779], "face": "(112)", "cells_in_the_ending": 1, "outer_planes_before_relaxing": "Cl₂, Cs₂Au₂Cl₂ at 1.7 Å", "on_the_relaxed_bare_face": "each element's outermost atom lies at a depth of 0.0 Å for Cl, 1.5 Å for Au and 1.7 Å for Cs", "hse06_gap_eV": 0.84, "r2scan_rvv10_gap_without_spin_orbit_coupling_eV": 0.47, "spin_orbit_coupling_included": true, "bare_ionisation_energy_eV": 6.47, "bare_electron_affinity_eV": 5.63}, "film": {"formula": "V2AlC", "space_group": "P6_3/mmc", "lattice_lengths_A": [2.88, 2.88, 13.097], "face": "(0001)", "cells_in_the_ending": 1, "outer_planes_before_relaxing": "V, C at 1.1 Å, V at 2.3 Å", "on_the_relaxed_bare_face": "each element's outermost atom lies at a depth of 0.0 Å for V, 1.1 Å for C and 4.4 Å for Al", "note": "The lattice lengths are the unstrained crystal's, and the bare levels the strained film's.", "bare_work_function_eV": 4.93}, "fit": "11 cells of V₂AlC(0001) on 1 of CsAuCl₃(112), with [5-4-10] along [11-1], in 77.5 Å² and 148 atoms; the film is strained by +1.8% and −3.7% in the plane and +0.6% along its normal", "values": {"electron_barrier_eV": -0.01, "hole_barrier_eV": 0.85, "work_of_separation_J_per_m2": 2.97, "shortest_distance_across_A": 2.34, "interface_dipole_eV": -0.7}, "standard_errors": {"electron_barrier_eV": 0.2, "hole_barrier_eV": 0.2, "interface_dipole_eV": 0.2}, "definitions": {"electron_barrier_eV": "The substrate's conduction edge less the Fermi level.", "hole_barrier_eV": "The Fermi level less the substrate's valence edge.", "work_of_separation_J_per_m2": "The energy to part the interface into two relaxed slabs, with the film still strained.", "shortest_distance_across_A": "The shortest distance between an atom of the substrate and one of the film.", "interface_dipole_eV": "How far joining raises the film's levels against the substrate's, from where a common vacuum level puts them.", "standard_errors": "Rough allowances for tied endings, a field in a slab, charge in r²SCAN's bands or a semimetal's gap on the k-mesh. They aren't statistical, and leave out the method's own error."}, "search": ["the learned potential PET-MAD, with D3's dispersion, relaxed 32 placings of 2 pairs of endings, and has a work of separation of 3.40 J/m² for this one", "CsAuCl₃ ends, before relaxing and in one cell of its face, in Cl₂, Cs₂Au₂Cl₂ at 1.7 Å", "V₂AlC ends, before relaxing and in one cell of its face, in V, C at 1.1 Å, V at 2.3 Å"], "other_endings": [], "bonding": "shortest distance across 2.34 Å (V–Cl, the film's atom first); contacts within 1.17 times their covalent radii and 0.7 Å of both atoms' shortest: V–Cl 15.5 per nm² at 2.34–2.55 Å, V–Au 7.7 per nm² at 2.51–2.89 Å", "structure": {"cell_A": [[7.476, 0.0, 0.0], [0.0, 10.361, 0.0], [0.0, 0.0, 50.4]], "symbols": "Cl Cl Cs Cs Au Au Cl Cl Cl Cl Cl Cl Cs Cs Au Au Cl Cl Cl Cl Cl Cl Cs Cs Au Au Cl Cl Cl Cl Cl Cl Cs Cs Au Au Cl Cl Cl Cl Cl Cl Cs Cs Au Au Cl Cl Cl Cl Cl Cl Cs Cs Au Au Cl Cl Cl Cl Al V C V Al V C V Al V C V Al V C V Al V C V Al V C V Al V C V Al V C V Al V C V Al V C V Al V C V Al V C V Al V C V Al V C V Al V C V Al V C V Al V C V Al V C V Al V C V Al V C V Al V C V Al V C V", "substrate_atoms": 60, "positions_from_the_learned_potential_A": [[2.5, 10.36, 7.71], [6.34, 5.17, 7.69], [0.66, 2.61, 9.42], [0.66, 7.75, 9.41], [4.56, 5.18, 9.14], [4.32, 10.36, 9.17], [4.38, 7.99, 9.18], [4.38, 2.37, 9.18], [2.78, 5.18, 10.63], [6.05, 0.0, 10.76], [6.42, 5.18, 11.37], [2.25, 10.36, 11.44], [4.33, 7.77, 13.04], [4.33, 2.59, 13.04], [0.59, -0.0, 13.04], [0.59, 5.18, 13.04], [0.59, 2.83, 13.04], [0.59, 7.53, 13.04], [6.4, -0.0, 14.64], [2.22, 5.18, 14.73], [2.55, -0.0, 15.07], [5.85, 5.18, 15.17], [0.44, 2.59, 16.77], [0.44, 7.77, 16.77], [4.18, 5.18, 16.77], [4.18, -0.0, 16.77], [4.18, 8.01, 16.77], [4.18, 2.35, 16.77], [2.51, 5.18, 18.37], [5.81, -0.0, 18.47], [6.14, 5.18, 18.81], [1.96, -0.0, 18.9], [4.03, 7.77, 20.51], [4.03, 2.59, 20.51], [0.3, -0.0, 20.51], [0.3, 5.18, 20.51], [0.3, 2.83, 20.51], [0.3, 7.53, 20.51], [6.1, -0.0, 22.11], [1.93, 5.18, 22.2], [2.26, -0.0, 22.54], [5.55, 5.18, 22.64], [0.3, 2.58, 24.05], [0.13, 7.73, 24.07], [3.96, 5.23, 24.33], [3.93, 0.03, 24.23], [3.9, 8.0, 24.2], [3.93, 2.42, 24.09], [2.32, 5.27, 26.0], [5.69, 0.05, 25.91], [6.23, 5.98, 27.18], [1.92, 0.86, 27.23], [3.6, 8.15, 27.51], [4.56, 3.02, 27.23], [2.3, 1.4, 29.56], [5.94, 5.85, 29.57], [6.73, 2.59, 29.82], [0.83, 8.05, 29.83], [5.74, 9.94, 29.81], [2.89, 4.78, 29.85], [5.78, 5.64, 42.71], [6.9, 6.89, 40.5], [7.35, 5.31, 39.37], [5.76, 5.62, 38.23], [6.87, 6.87, 36.07], [5.75, 5.63, 33.88], [7.35, 5.32, 32.75], [6.98, 6.93, 31.66], [3.74, 7.53, 42.71], [4.87, 8.77, 40.5], [5.31, 7.2, 39.37], [3.72, 7.51, 38.23], [4.84, 8.75, 36.07], [3.75, 7.48, 33.91], [5.34, 7.21, 32.72], [4.87, 8.81, 31.69], [1.03, 6.59, 42.71], [2.15, 7.83, 40.5], [2.6, 6.26, 39.37], [1.0, 6.57, 38.23], [2.12, 7.81, 36.07], [1.0, 6.55, 33.93], [2.59, 6.26, 32.77], [2.14, 7.87, 31.73], [4.42, 10.35, 42.71], [5.55, 1.23, 40.5], [5.99, 10.02, 39.37], [4.4, 10.33, 38.23], [5.51, 1.21, 36.07], [4.41, 10.36, 33.93], [6.01, 10.03, 32.79], [5.6, 1.23, 31.61], [1.71, 9.41, 42.71], [2.83, 0.29, 40.5], [3.28, 9.08, 39.37], [1.68, 9.39, 38.23], [2.8, 0.27, 36.07], [1.69, 9.42, 33.93], [3.29, 9.08, 32.81], [2.83, 0.29, 31.73], [6.46, 8.47, 42.71], [0.11, 9.71, 40.5], [0.56, 8.14, 39.37], [6.44, 8.45, 38.23], [0.08, 9.69, 36.07], [6.44, 8.44, 33.92], [0.57, 8.17, 32.84], [0.08, 9.66, 31.6], [5.1, 2.82, 42.71], [6.22, 4.06, 40.5], [6.67, 2.49, 39.37], [5.08, 2.8, 38.23], [6.19, 4.04, 36.07], [5.05, 2.81, 33.87], [6.66, 2.48, 32.8], [6.27, 4.03, 31.65], [2.38, 1.88, 42.71], [3.51, 3.12, 40.5], [3.96, 1.55, 39.37], [2.36, 1.86, 38.23], [3.48, 3.1, 36.07], [2.38, 1.88, 33.91], [3.97, 1.55, 32.71], [3.46, 3.12, 31.6], [7.14, 0.93, 42.71], [0.79, 2.18, 40.5], [1.24, 0.6, 39.37], [7.12, 0.92, 38.23], [0.76, 2.16, 36.07], [7.13, 0.91, 33.9], [1.22, 0.59, 32.74], [0.74, 2.16, 31.65], [3.06, 4.7, 42.71], [4.19, 5.94, 40.5], [4.63, 4.37, 39.37], [3.04, 4.68, 38.23], [4.16, 5.92, 36.07], [3.07, 4.67, 33.91], [4.64, 4.38, 32.69], [4.17, 5.95, 31.61], [0.35, 3.76, 42.71], [1.47, 5.0, 40.5], [1.92, 3.43, 39.37], [0.32, 3.74, 38.23], [1.44, 4.98, 36.07], [0.33, 3.74, 33.9], [1.91, 3.43, 32.73], [1.49, 5.03, 31.7]], "relaxed_positions_A": [[2.5, 10.36, 7.71], [6.34, 5.17, 7.69], [0.66, 2.61, 9.42], [0.66, 7.75, 9.41], [4.56, 5.18, 9.14], [4.32, 10.36, 9.17], [4.38, 7.99, 9.18], [4.38, 2.37, 9.18], [2.78, 5.18, 10.63], [6.05, 0.0, 10.76], [6.42, 5.18, 11.37], [2.25, 10.36, 11.44], [4.33, 7.77, 13.04], [4.33, 2.59, 13.04], [0.59, 0.0, 13.04], [0.59, 5.18, 13.04], [0.59, 2.83, 13.04], [0.59, 7.53, 13.04], [6.4, 0.0, 14.64], [2.22, 5.18, 14.73], [2.55, 0.0, 15.07], [5.85, 5.18, 15.17], [0.44, 2.59, 16.77], [0.44, 7.77, 16.77], [4.18, 5.18, 16.77], [4.18, 0.0, 16.77], [4.18, 8.01, 16.77], [4.18, 2.35, 16.77], [2.51, 5.18, 18.37], [5.81, 0.0, 18.47], [6.14, 5.18, 18.81], [1.96, 0.0, 18.9], [4.03, 7.77, 20.51], [4.03, 2.59, 20.51], [0.3, 0.0, 20.51], [0.3, 5.18, 20.51], [0.3, 2.83, 20.51], [0.3, 7.53, 20.51], [6.1, 0.0, 22.11], [1.93, 5.18, 22.2], [2.26, 0.0, 22.54], [5.55, 5.18, 22.64], [0.32, 2.56, 24.09], [0.12, 7.73, 24.11], [3.94, 5.23, 24.3], [3.95, 0.03, 24.22], [3.9, 7.98, 24.2], [3.96, 2.43, 24.07], [2.29, 5.24, 25.95], [5.71, 0.02, 25.88], [6.24, 5.99, 27.14], [1.91, 0.9, 27.2], [3.56, 8.14, 27.55], [4.6, 3.0, 27.24], [2.28, 1.46, 29.55], [5.97, 5.81, 29.56], [6.74, 2.6, 29.83], [0.81, 8.09, 29.82], [5.75, 9.97, 29.81], [2.91, 4.81, 29.84], [5.76, 5.63, 42.7], [6.88, 6.88, 40.49], [7.33, 5.3, 39.36], [5.74, 5.61, 38.22], [6.85, 6.86, 36.06], [5.74, 5.62, 33.88], [7.35, 5.31, 32.76], [6.97, 6.9, 31.66], [3.72, 7.52, 42.7], [4.84, 8.76, 40.49], [5.29, 7.19, 39.36], [3.7, 7.5, 38.22], [4.81, 8.74, 36.06], [3.75, 7.49, 33.91], [5.33, 7.21, 32.72], [4.86, 8.8, 31.69], [1.0, 6.58, 42.7], [2.13, 7.82, 40.49], [2.58, 6.25, 39.36], [0.98, 6.56, 38.22], [2.1, 7.8, 36.06], [1.0, 6.55, 33.92], [2.59, 6.26, 32.77], [2.15, 7.86, 31.72], [4.4, 10.34, 42.7], [5.52, 1.22, 40.49], [5.97, 10.01, 39.36], [4.38, 10.32, 38.22], [5.49, 1.2, 36.06], [4.4, 10.34, 33.91], [6.0, 10.03, 32.76], [5.56, 1.24, 31.58], [1.68, 9.4, 42.7], [2.81, 0.28, 40.49], [3.25, 9.07, 39.36], [1.66, 9.38, 38.22], [2.78, 0.26, 36.06], [1.68, 9.4, 33.91], [3.28, 9.08, 32.8], [2.83, 0.3, 31.71], [6.44, 8.46, 42.7], [0.09, 9.7, 40.49], [0.54, 8.13, 39.36], [6.42, 8.44, 38.22], [0.06, 9.68, 36.06], [6.44, 8.44, 33.9], [0.56, 8.16, 32.81], [0.09, 9.68, 31.56], [5.08, 2.81, 42.7], [6.2, 4.05, 40.49], [6.65, 2.48, 39.36], [5.06, 2.79, 38.22], [6.17, 4.03, 36.06], [5.05, 2.8, 33.87], [6.66, 2.47, 32.79], [6.27, 4.05, 31.65], [2.36, 1.87, 42.7], [3.49, 3.11, 40.49], [3.93, 1.54, 39.36], [2.34, 1.85, 38.22], [3.46, 3.09, 36.06], [2.36, 1.85, 33.89], [3.95, 1.54, 32.72], [3.45, 3.11, 31.61], [7.12, 0.92, 42.7], [0.77, 2.17, 40.49], [1.22, 0.59, 39.36], [7.1, 0.9, 38.22], [0.74, 2.15, 36.06], [7.11, 0.9, 33.88], [1.21, 0.59, 32.72], [0.77, 2.18, 31.66], [3.04, 4.69, 42.7], [4.17, 5.93, 40.49], [4.61, 4.36, 39.36], [3.02, 4.67, 38.22], [4.13, 5.91, 36.06], [3.06, 4.67, 33.9], [4.64, 4.37, 32.7], [4.19, 5.95, 31.62], [0.33, 3.75, 42.7], [1.45, 4.99, 40.49], [1.9, 3.42, 39.36], [0.3, 3.73, 38.22], [1.42, 4.97, 36.06], [0.32, 3.74, 33.9], [1.9, 3.43, 32.75], [1.48, 5.02, 31.71]], "largest_force_eV_per_A": 0.079}, "notes_on_the_results": {"warnings": ["The Fermi level has reached r²SCAN's own conduction band, whose carriers hold it back, so the barriers are less sure. The edges are read just behind the relaxed atoms.", "A negative barrier's size isn't reliable, since the edges were corrected after the charge had settled, and the k-mesh misses the band's extremum. It means that there is little or no barrier, and that the other is about the gap.", "The joined cell has rearranged, moving an atom of Au in CsAuCl₃ by 3.1 Å, and another search could end elsewhere.", "The crystals have begun to react or mix, and the values include that. These atoms have lost at least half of their shortest bonds to their own crystal, and are bonded to the other: 2 Au of CsAuCl₃ (from Cl to V) and 4 Cl of CsAuCl₃ (from Au to V)."]}, "run_times": ["structure search with the learned potential PET-MAD and D3 (148 atoms): 273 s on 16 vCPUs (AMD EPYC).", "r²SCAN+rVV10 potentials and edges of a bulk crystal in our DFT code (10 atoms): 8 s on 16 vCPUs (AMD EPYC).", "HSE06 band edges of a bulk crystal in our DFT code (10 atoms): 12 s on 16 vCPUs (AMD EPYC).", "r²SCAN+rVV10 relaxation of a slab in our DFT code, 3 runs (60 to 148 atoms): 79 to 291 s each on 16 vCPUs (AMD EPYC).", "r²SCAN+rVV10 single point of a slab in our DFT code, 3 runs (60 to 148 atoms): 62 to 330 s each on 16 vCPUs (AMD EPYC)."]}